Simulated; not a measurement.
{"material": "R-3m CuCrO₂(1-102) on Pnma SrHfO₃(010)", "family": "junctions of semiconductors and insulators", "design": {"substrate": "SrHfO3", "film": "CuCrO2", "fit": 1}, "method": "One abrupt interface between two stoichiometric slabs in vacuum, at 0 K, with the film strained to the substrate. Indices are on the axes of each space group's standard setting. Each crystal was relaxed beforehand in r²SCAN+rVV10 in VASP. The learned potential PET-MAD ranked its faces and endings, and with D3 chose the arrangement, and but for magnetic metals and some other magnets set the film's thinning and inner displacements and each slab's far face, which DFT holds as they are. r²SCAN+rVV10 in our DFT code (PAW, 480 eV, dipole correction) relaxed up to 6 Å on each side of the interface, and the same atoms of each slab alone, for up to three pairs of endings. The values are those of the pair with the highest work of separation less the cost of its two cuts, which is the potential's less what the bare slabs gain in DFT. Band edges are those of the unstrained bulk crystals in HSE06, plus any spin–orbit shift from r²SCAN in VASP, lined up by the atoms' potentials in each slab's middle, and followed to the interface along any field there.", "check_against_measurements": {"summary": "The valence offsets were compared with published measurements on 103 pairs, whatever face was measured, and the conduction offsets on 40, many of them derived from measured gaps. They were 0.91 and 0.93 eV off (root mean square). Half of the valence offsets were within 0.38 eV, but 19 missed by over 1 eV, and the worst by 3.9 eV. Sorted afterwards, those with a face that is said to be made neutral by a partly filled plane, or with a warning of a field, did no better than predicting no change, and those with a gap of over 6 eV were about 1.2 eV off. The work and the dipole are unchecked. About a fifth of the library was added after this comparison: most of its magnets, ordered alloys and semimetals, every crystal of over 24 atoms, and those with Pr, Nd or a noble gas.", "properties": {"valence offset": {"bar": "missed, with a mean error in a change of 0.92 eV, against a bar of 0.35 and 1.76 for predicting no change", "least_change_taken_as_resolved": "0.95 eV"}, "conduction offset": {"bar": "missed, with a mean error in a change of 0.70 eV, against a bar of 0.35 and 1.42 for predicting no change", "least_change_taken_as_resolved": "0.95 eV"}}}, "warnings": ["HSE06 can miss a magnet's gap by over 1 eV. It makes those of iron(III)'s and chromium(III)'s oxides too wide, and those of manganese(II)'s compounds too narrow.", "Nothing tests how far the two crystals would react in time, or whether this interface could be grown. Other faces, endings or oxygen contents can give very different values."], "substrate": {"formula": "SrHfO3", "space_group": "Pnma", "lattice_lengths_A": [5.779, 8.146, 5.761], "face": "(010)", "cells_in_the_ending": 1, "outer_planes_before_relaxing": "Hf₂O₂, O₂ at 0.6 Å, Sr₂O₂ at 2.3 Å", "on_the_relaxed_bare_face": "each element's outermost atom lies at a depth of 0.0 Å for O, 0.3 Å for Hf and 2.1 Å for Sr", "hse06_gap_eV": 5.74, "r2scan_rvv10_gap_without_spin_orbit_coupling_eV": 4.77, "spin_orbit_coupling_included": true, "bare_ionisation_energy_eV": 6.81, "bare_electron_affinity_eV": 1.07}, "film": {"formula": "CuCrO2", "space_group": "R-3m", "lattice_lengths_A": [2.933, 2.933, 17.195], "face": "(1-102)", "cells_in_the_ending": 1, "outer_planes_before_relaxing": "O, CuCr at 0.5 Å, O at 1.0 Å, O at 2.4 Å", "on_the_relaxed_bare_face": "each element's outermost atom lies at a depth of 0.0 Å for O, 0.6 Å for Cr and 0.6 Å for Cu", "space_group_note": "The group is that without the spins. The cell was relaxed in a magnetic order of lower symmetry.", "note": "The lattice lengths are the unstrained crystal's, and the bare levels the strained film's.", "hse06_gap_eV": 3.26, "r2scan_rvv10_gap_without_spin_orbit_coupling_eV": 1.89, "spin_orbit_coupling_included": false, "bare_ionisation_energy_eV": 6.01, "bare_electron_affinity_eV": 2.75}, "fit": "2 cells of CuCrO₂(1-102) on 1 of SrHfO₃(010), with [11-20] along [001], in 33.3 Å² and 114 atoms; the film is strained by −3.0% and −3.1% in the plane and +3.5% along its normal", "values": {"valence_offset_eV": 2.25, "conduction_offset_eV": -0.23, "work_of_separation_J_per_m2": 1.88, "shortest_distance_across_A": 2.05, "interface_dipole_eV": 1.45, "alignment": "straddling (type I), with the lower conduction edge in CuCrO₂ and the higher valence edge in CuCrO₂"}, "standard_errors": {}, "definitions": {"valence_offset_eV": "The film's valence edge less the substrate's.", "conduction_offset_eV": "The film's conduction edge less the substrate's.", "work_of_separation_J_per_m2": "The energy to part the interface into two relaxed slabs, with the film still strained.", "shortest_distance_across_A": "The shortest distance between an atom of the substrate and one of the film.", "interface_dipole_eV": "How far joining raises the film's levels against the substrate's, from where a common vacuum level puts them."}, "search": ["the learned potential PET-MAD, with D3's dispersion, relaxed 32 placings of 2 pairs of endings, and has a work of separation of 1.49 J/m² for this one", "SrHfO₃ ends, before relaxing and in one cell of its face, in Hf₂O₂, O₂ at 0.6 Å, Sr₂O₂ at 2.3 Å", "CuCrO₂ ends, before relaxing and in one cell of its face, in O, CuCr at 0.5 Å, O at 1.0 Å, O at 2.4 Å", "the potential has no spin, and was given Ga in place of Cr"], "other_endings": ["in the same DFT with SrHfO₃ ending in Sr₂O₂, Hf₂O₂ at 1.9 Å, O₂ at 2.3 Å, which ranks 0.78 J/m² behind: valence offset +1.34 eV, conduction offset −1.14 eV, dipole +2.08 eV and work of separation 1.10 J/m², with a bare ionisation energy of 5.27 eV for SrHfO₃ and Cr–O nearest across (its joined cell's furthest atom, of O, moved 0.45 Å)"], "bonding": "shortest distance across 2.05 Å (Cr–O, the film's atom first); contacts within 1.17 times their covalent radii and 0.7 Å of both atoms' shortest: Cr–O 6.0 per nm² at 2.05–2.11 Å, O–Hf 3.0 per nm² at 2.06 Å, Cu–Hf 3.0 per nm² at 2.90 Å", "magnetism": ["bulk CuCrO₂ is antiferromagnetic, with 2.8 µB on Cr, which came lowest from 4 collinear starts in VASP's r²SCAN before it was relaxed, though another nearly ties with it; longer and non-collinear orders weren't tried, and the real crystal's may differ", "in our DFT code's spheres, which differ from VASP's, its magnetic atoms nearest the interface have 2.3 µB on Cr, against 2.3 µB on Cr at the bare face; inside the slab they have 2.3 to 2.4 µB on Cr", "CuCrO₂'s cells are counted as magnetic ones, and its slab's moments needn't cancel", "CuCrO₂'s edges leave out spin–orbit coupling", "with spins started as in the bulk, the joined cell has 0.0 µB, and its parts 0.0"], "moments_of_the_structures_atoms_bohr_magnetons": [0.0, -0.0, -0.0, 0.0, 0.0, 0.0, 0.0, -0.0, -0.0, 0.0, 0.0, 0.0, -0.0, 0.0, -0.0, 0.0, 0.0, -0.0, -0.0, -0.0, -0.0, 0.0, 0.0, 0.0, 0.0, 0.0, 0.0, 0.0, -0.0, -0.0, 0.0, -0.0, 0.0, 0.0, 0.0, -0.0, 0.0, 0.0, -0.0, 0.0, 0.0, 0.0, 0.0, -0.0, 0.0, 0.01, 0.0, 0.0, 0.01, 0.0, -0.02, 0.01, -2.29, -0.02, 0.01, 2.35, -0.01, 0.01, -0.02, 0.02, -2.34, -0.02, 0.02, 2.34, -0.02, 0.02, -0.02, 0.01, -2.35, -0.02, 0.01, 2.34, -0.02, 0.01, -0.01, 0.02, -2.36, -0.01, 0.01, 2.32, -0.01, 0.01, -0.02, 0.01, -2.29, -0.02, 0.01, 2.35, -0.01, 0.01, -0.02, 0.02, -2.34, -0.02, 0.02, 2.34, -0.02, 0.02, -0.02, 0.01, -2.35, -0.02, 0.01, 2.34, -0.02, 0.01, -0.01, 0.02, -2.36, -0.01, 0.02, 2.32, -0.01, 0.03], "structure": {"cell_A": [[5.761, 0.0, 0.0], [0.0, 5.779, 0.0], [0.0, 0.0, 53.76]], "symbols": "Sr Sr O O O O Hf Hf O O Sr Sr O O O O Hf Hf O O Sr Sr O O O O Hf Hf O O Sr Sr O O O O Hf Hf O O Sr Sr O O O O Hf Hf O O O Cu Cr O O Cr Cu O O Cu Cr O O Cr Cu O O Cu Cr O O Cr Cu O O Cu Cr O O Cr Cu O O Cu Cr O O Cr Cu O O Cu Cr O O Cr Cu O O Cu Cr O O Cr Cu O O Cu Cr O O Cr Cu O", "substrate_atoms": 50, "positions_from_the_learned_potential_A": [[3.0, 0.22, 7.49], [5.65, 3.11, 7.5], [3.24, 2.73, 7.35], [5.4, 5.62, 7.35], [1.18, 1.71, 9.11], [1.71, 4.6, 9.11], [0.01, 0.02, 9.35], [2.87, 2.91, 9.35], [4.58, 4.08, 9.64], [4.07, 1.19, 9.63], [2.9, 5.63, 11.45], [5.74, 2.74, 11.45], [2.5, 2.99, 11.43], [0.39, 0.1, 11.43], [4.14, 1.26, 13.17], [4.5, 4.15, 13.17], [2.88, 2.89, 13.46], [0.0, 0.0, 13.46], [1.62, 4.52, 13.75], [1.26, 1.63, 13.75], [2.85, 0.14, 15.5], [0.03, 3.03, 15.5], [3.27, 2.81, 15.5], [5.37, 5.7, 15.5], [1.26, 1.63, 17.24], [1.62, 4.52, 17.24], [0.0, 0.0, 17.53], [2.88, 2.89, 17.53], [4.5, 4.15, 17.83], [4.14, 1.26, 17.83], [2.91, 5.64, 19.57], [5.73, 2.75, 19.57], [2.49, 2.97, 19.57], [0.39, 0.08, 19.57], [4.14, 1.26, 21.57], [4.54, 4.13, 21.28], [2.85, 2.91, 21.6], [0.03, 5.73, 21.59], [1.72, 4.62, 21.68], [1.23, 1.66, 21.92], [2.86, 0.01, 23.64], [5.67, 2.86, 23.68], [3.08, 3.3, 23.63], [5.64, 5.36, 23.69], [1.42, 1.44, 25.16], [1.45, 4.36, 26.05], [5.73, 0.01, 25.63], [2.85, 2.81, 25.58], [4.31, 4.35, 26.12], [4.29, 1.41, 25.26], [1.45, 3.63, 46.41], [1.45, 5.35, 45.75], [2.89, 2.65, 45.73], [1.45, 1.34, 45.26], [2.89, 3.01, 43.81], [1.45, 1.82, 43.28], [2.89, 4.74, 43.23], [2.89, 0.69, 42.67], [1.45, 2.39, 41.3], [1.45, 4.12, 40.75], [2.89, 1.23, 40.75], [1.45, 0.07, 40.19], [2.89, 1.71, 38.79], [1.45, 0.56, 38.23], [2.89, 3.45, 38.23], [2.89, 5.18, 37.67], [1.45, 1.04, 36.27], [1.45, 2.77, 35.71], [2.89, 5.66, 35.71], [1.45, 4.5, 35.16], [2.89, 0.36, 33.75], [1.45, 4.99, 33.2], [2.89, 2.1, 33.19], [2.89, 3.82, 32.61], [1.45, 5.54, 31.27], [1.46, 1.49, 30.69], [2.89, 4.36, 30.65], [1.44, 3.21, 30.09], [2.89, 4.89, 28.72], [1.42, 3.77, 28.08], [2.88, 0.9, 28.38], [2.88, 2.57, 27.65], [4.33, 3.63, 46.41], [4.33, 5.35, 45.75], [0.01, 2.65, 45.73], [4.33, 1.34, 45.26], [0.01, 3.01, 43.81], [4.33, 1.82, 43.28], [0.01, 4.74, 43.23], [0.01, 0.69, 42.67], [4.33, 2.39, 41.3], [4.33, 4.12, 40.75], [0.01, 1.23, 40.75], [4.33, 0.07, 40.19], [0.01, 1.71, 38.79], [4.33, 0.56, 38.23], [0.01, 3.45, 38.23], [0.01, 5.18, 37.67], [4.33, 1.04, 36.27], [4.33, 2.77, 35.71], [0.01, 5.66, 35.71], [4.33, 4.5, 35.16], [0.01, 0.36, 33.75], [4.33, 4.99, 33.2], [0.01, 2.1, 33.19], [0.01, 3.82, 32.61], [4.33, 5.54, 31.27], [4.32, 1.49, 30.69], [0.01, 4.36, 30.67], [4.33, 3.21, 30.09], [0.01, 4.96, 28.72], [4.36, 3.77, 28.05], [0.02, 0.96, 28.4], [0.02, 2.59, 27.69]], "relaxed_positions_A": [[3.0, 0.22, 7.49], [5.65, 3.11, 7.5], [3.24, 2.73, 7.35], [5.4, 5.62, 7.35], [1.18, 1.71, 9.11], [1.71, 4.6, 9.11], [0.01, 0.02, 9.35], [2.87, 2.91, 9.35], [4.58, 4.08, 9.64], [4.07, 1.19, 9.63], [2.9, 5.63, 11.45], [5.74, 2.74, 11.45], [2.5, 2.99, 11.43], [0.39, 0.1, 11.43], [4.14, 1.26, 13.17], [4.5, 4.15, 13.17], [2.88, 2.89, 13.46], [0.0, 0.0, 13.46], [1.62, 4.52, 13.75], [1.26, 1.63, 13.75], [2.85, 0.14, 15.5], [0.03, 3.03, 15.5], [3.27, 2.81, 15.5], [5.37, 5.7, 15.5], [1.26, 1.63, 17.24], [1.62, 4.52, 17.24], [0.0, 0.0, 17.53], [2.88, 2.89, 17.53], [4.5, 4.15, 17.83], [4.14, 1.26, 17.83], [2.91, 5.64, 19.57], [5.73, 2.75, 19.57], [2.49, 2.97, 19.57], [0.39, 0.08, 19.57], [4.14, 1.26, 21.57], [4.54, 4.13, 21.28], [2.85, 2.91, 21.61], [0.04, 5.73, 21.6], [1.73, 4.62, 21.67], [1.23, 1.66, 21.91], [2.87, 0.01, 23.65], [5.68, 2.86, 23.7], [3.07, 3.29, 23.63], [5.64, 5.36, 23.69], [1.42, 1.43, 25.17], [1.44, 4.35, 26.06], [5.73, 0.02, 25.64], [2.86, 2.82, 25.61], [4.32, 4.34, 26.12], [4.29, 1.41, 25.26], [1.45, 3.63, 46.35], [1.45, 5.35, 45.69], [2.89, 2.66, 45.67], [1.45, 1.34, 45.2], [2.89, 3.01, 43.74], [1.45, 1.82, 43.22], [2.89, 4.74, 43.17], [2.89, 0.69, 42.61], [1.45, 2.39, 41.24], [1.45, 4.12, 40.68], [2.89, 1.23, 40.69], [1.45, 0.08, 40.13], [2.89, 1.72, 38.73], [1.45, 0.56, 38.17], [2.89, 3.45, 38.17], [2.89, 5.18, 37.61], [1.45, 1.04, 36.21], [1.45, 2.77, 35.65], [2.89, 5.66, 35.65], [1.45, 4.51, 35.1], [2.89, 0.37, 33.69], [1.45, 4.99, 33.14], [2.89, 2.1, 33.13], [2.89, 3.8, 32.54], [1.45, 5.57, 31.24], [1.45, 1.51, 30.64], [2.89, 4.38, 30.63], [1.44, 3.22, 30.02], [2.89, 4.94, 28.74], [1.42, 3.78, 28.09], [2.89, 0.9, 28.36], [2.88, 2.56, 27.65], [4.33, 3.63, 46.35], [4.33, 5.35, 45.69], [0.01, 2.66, 45.67], [4.33, 1.34, 45.2], [0.01, 3.01, 43.74], [4.33, 1.82, 43.22], [0.01, 4.74, 43.17], [0.01, 0.69, 42.61], [4.33, 2.39, 41.24], [4.33, 4.12, 40.68], [0.01, 1.23, 40.69], [4.33, 0.08, 40.13], [0.01, 1.72, 38.73], [4.33, 0.56, 38.17], [0.01, 3.45, 38.17], [0.01, 5.18, 37.61], [4.33, 1.04, 36.21], [4.33, 2.77, 35.65], [0.01, 5.66, 35.65], [4.33, 4.51, 35.1], [0.01, 0.37, 33.69], [4.33, 4.99, 33.14], [0.01, 2.1, 33.13], [0.01, 3.8, 32.53], [4.33, 5.57, 31.24], [4.32, 1.51, 30.65], [0.01, 4.38, 30.63], [4.33, 3.21, 30.02], [0.01, 4.97, 28.72], [4.35, 3.77, 28.09], [0.01, 0.96, 28.39], [0.01, 2.58, 27.65]], "largest_force_eV_per_A": 0.031}, "notes_on_the_results": {"warnings": ["In the slab of CuCrO₂, the elements' potentials have shifted from the bulk's by amounts that differ by 0.27 eV, and their mean places its edges."]}, "run_times": ["structure search with the learned potential PET-MAD and D3 (114 atoms): 278 s on 16 vCPUs (AMD EPYC).", "r²SCAN+rVV10 potentials and edges of a bulk crystal in our DFT code, 2 runs (8 to 20 atoms): 12 to 13 s each on 16 vCPUs (AMD EPYC).", "HSE06 band edges of a bulk crystal in our DFT code (20 atoms): 32 s on 60 vCPUs (AMD EPYC).", "HSE06 band edges of a bulk crystal in our DFT code (8 atoms): 13 s on 16 vCPUs (AMD EPYC).", "r²SCAN+rVV10 relaxation of a slab in our DFT code, 5 runs (50 to 114 atoms): 86 to 2,536 s each on 16 vCPUs (AMD EPYC, Intel Xeon).", "r²SCAN+rVV10 single point of a slab in our DFT code, 5 runs (50 to 114 atoms): 48 to 828 s each on 16 vCPUs (Intel Xeon)."]}